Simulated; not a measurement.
{"formula": "Y3RhAg2", "space_group": "Cmmm", "property": "orbital make-up of the electronic states", "method": {"name": "r²SCAN, with Löwdin's projections of the states", "program": "our DFT code", "known_error": "In our tests on 61 crystals, our DFT code and VASP agreed within 0.05 eV on a centre and 1 point on a share nine times in ten, but another choice of orbitals often changes a share by 10 to 60% of itself, and typically moves a centre by 0.1 eV, or by 0.3 for an early metal's d and 0.7 for a metal's p."}, "notes": ["Our DFT code projects the states on free atoms' orbitals, made orthogonal by Löwdin's method, and our own script averages over energy, so counts and shares are approximate.", "A shell's centre is the mean energy of the middle 80% of its filled states, over all its element's atoms, and its marks are the means around their 10% and 90% points. Its count includes its share of the bonds, so a formally empty shell has one too.", "Energies are from the Fermi level, and states are counted down to −12 eV, or −17 for Y 4d. A shell may have gaps between its marks, so its centre is a mean and needn't be a level. Weight in a distant band can pull a mark far out, and the centre too.", "Densities of states are of both spins, and are converged to about 5%, except beside narrow peaks and in dips. Those at the Fermi level are averaged over about 0.1 eV, so beside a steep edge they take in its tail.", "The rest of the states lies in shells that aren't named, such as most elements' outer s, or in no orbital, as between the atoms. Most metals' empty p shells aren't projected on, so their neighbours' counts and shares take in part of that weight.", "The d shell of Y is wide enough to take in part of the neighbours' states, so its weight in the filled states and at the Fermi level can be too high."], "values": {"filled_shells": {"Y 4d": {"electrons_per_atom": 2.1, "centre_eV": -2.06, "lower_mark_eV": -4.9, "upper_mark_eV": -0.3}, "Rh 4d": {"electrons_per_atom": 8.4, "centre_eV": -2.41, "lower_mark_eV": -3.1, "upper_mark_eV": -1.5}, "Ag 4d": {"electrons_per_atom": 9.7, "centre_eV": -5.31, "lower_mark_eV": -5.6, "upper_mark_eV": -4.8}}, "states_at_the_fermi_level_per_eV_per_atom": 0.64, "mean_states_per_eV_per_atom_in_ranges_from_the_fermi_level": {"−1.5 to 0 eV": 0.52, "−0.3 to 0 eV": 0.62, "0 to 0.3 eV": 0.68, "0 to 1.5 eV": 0.82}, "shares_at_the_fermi_level_percent": {"Y 4d": 59, "Rh 4d": 10, "Ag 4d": 4, "the rest": 28}, "states_at_the_fermi_level_per_eV_per_atom_of_its_element": {"Y 4d": 0.75, "Rh 4d": 0.37, "Ag 4d": 0.068}}, "structure": {"cell": {"a": 5.016, "b": 14.982, "c": 7.181}, "sites": [["Y", "4k", 0, 0, 0.2393], ["Y", "8n", 0, 0.3288, 0.2344], ["Rh", "4i", 0, 0.1654, 0], ["Ag", "2b", 0.5, 0, 0], ["Ag", "2c", 0.5, 0, 0.5], ["Ag", "4j", 0, 0.1661, 0.5]], "relaxed_in": "r²SCAN", "starting_structure": "a guess, made by putting other elements into another crystal's structure, and relaxing or resizing it with learned potentials"}, "ground_state": {"method": "r²SCAN", "program": "our DFT code", "energy_above_hull_meV_per_atom": 6, "magnetic_order": "none"}, "notes_on_the_results": {"notes": ["Within 1.5 eV of the Fermi level the density of states, per eV and atom and averaged over about 0.1 eV, is highest (1.09) at the upper end of that range. Within 1.5 eV of the Fermi level it is lowest (0.32) at −1.15 eV."]}, "run_times": {"this_property": ["Our DFT code, r²SCAN single point with density of states (12 atoms, 320 k-points, 1,764-point k-mesh for the density of states): 65 s on 16 vCPUs (AMD EPYC)."]}}